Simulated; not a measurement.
{"material": "amorphous Al₆₆Si₂₄Ta₁₀ oxide", "family": "silicate, aluminate and oxynitride glasses", "design": {"Al": 66, "Mg": 0, "Sr": 0, "La": 0, "Y": 0, "Sc": 0, "Ta": 10, "Ti": 0, "nitrogen": 0}, "nominal_atomic_percent": {"Al": 24.27, "Si": 8.82, "Ta": 3.68, "O": 63.23}, "method": "One small cell of this glass, which a learned potential quenched from the melt. r²SCAN in the DFT code relaxed the atoms without spin, in a cell whose volume the potential had set, and HSE06 was run on the result. A gap lies between a cell's highest filled and lowest empty levels at Γ, so tail and defect states count. The formation energy is from the elements' crystals and O₂ and N₂ molecules, with no correction. The quench is many orders of magnitude faster than any real melt's, and the glass has no hydrogen or pores, so a deposited film may be denser or lighter. This composition may crystallise or unmix when it is really melted.", "check_against_measurements": "None of these values has been checked against measurements.", "atoms_in_the_cell": {"Al": 19, "O": 50, "Si": 7, "Ta": 3}, "shows_crystalline_order": false, "formation_energy_ev_per_atom": -3.024, "r2scan_gap_ev": 3.79, "hse06_gap_ev": 4.929, "relaxation": {"converged": true, "steps": 9, "energy_change_ev": -0.129, "largest_force_left_ev_per_angstrom": 0.037}, "structure_from_the_learned_potential": {"cubic_cell_side_angstrom": 10.06, "positions_angstrom": {"Al": [[8.966, 0.408, 9.602], [1.476, 6.373, 5.686], [9.287, 6.08, 9.347], [10.011, 6.579, 2.474], [2.666, 6.312, 2.854], [6.299, 9.192, 0.76], [8.806, 7.292, 6.533], [9.759, 1.211, 4.806], [5.133, 6.303, 9.412], [8.272, 3.267, 7.869], [7.017, 6.125, 1.392], [4.019, 4.092, 6.757], [4.366, 6.885, 6.898], [7.062, 8.316, 8.276], [2.985, 2.919, 9.287], [2.035, 5.922, 9.971], [0.287, 3.171, 9.7], [5.246, 2.137, 5.076], [1.701, 1.664, 7.316]], "O": [[3.445, 4.796, 3.101], [1.289, 6.554, 3.948], [4.36, 5.402, 7.95], [4.662, 9.75, 0.699], [3.637, 6.582, 0.239], [5.443, 3.546, 6.029], [3.58, 7.759, 2.594], [9.993, 9.359, 8.748], [1.51, 1.898, 9.144], [1.908, 4.232, 9.709], [9.24, 4.928, 3.604], [2.656, 7.227, 6.721], [9.961, 5.623, 6.14], [3.096, 2.804, 7.517], [6.9, 9.899, 2.195], [8.768, 6.138, 1.039], [5.75, 0.541, 5.711], [8.163, 0.445, 4.665], [3.576, 2.434, 4.524], [6.673, 3.25, 8.511], [7.359, 9.616, 9.441], [0.835, 6.728, 8.968], [10.014, 3.497, 1.347], [5.452, 7.626, 8.112], [1.652, 9.513, 1.424], [2.185, 0.022, 7.076], [6.273, 7.447, 0.465], [1.322, 3.422, 3.712], [6.989, 2.57, 1.028], [9.298, 0.557, 1.321], [2.669, 4.751, 5.619], [8.234, 6.963, 8.217], [1.422, 6.216, 1.538], [6.606, 8.416, 4.352], [9.068, 2.393, 3.513], [9.322, 4.411, 8.811], [9.038, 2.005, 8.917], [2.752, 8.556, 9.165], [7.79, 6.29, 5.333], [6.113, 5.004, 0.274], [9.599, 8.249, 2.488], [6.217, 2.23, 3.607], [7.628, 8.791, 6.639], [8.289, 3.669, 6.115], [0.387, 1.88, 6.22], [5.124, 6.569, 5.384], [4.517, 2.893, 10.049], [6.585, 6.112, 3.049], [0.323, 7.969, 6.293], [0.624, 0.335, 3.644]], "Si": [[2.834, 3.808, 4.212], [8.796, 4.913, 5.275], [6.972, 9.646, 5.344], [10.023, 3.568, 2.911], [0.257, 9.663, 2.279], [6.392, 6.828, 4.458], [6.047, 3.351, 9.968]], "Ta": [[1.393, 8.603, 7.841], [7.497, 1.532, 2.545], [3.242, 8.623, 0.939]]}}, "structure_relaxed_by_dft": {"cubic_cell_side_angstrom": 10.06, "positions_angstrom": {"Al": [[9.0, 0.398, 9.599], [1.486, 6.407, 5.689], [9.305, 6.091, 9.336], [0.008, 6.602, 2.497], [2.719, 6.278, 2.861], [6.3, 9.206, 0.753], [8.846, 7.301, 6.523], [9.746, 1.217, 4.81], [5.138, 6.308, 9.397], [8.26, 3.271, 7.879], [7.039, 6.134, 1.382], [4.017, 4.077, 6.768], [4.385, 6.871, 6.88], [7.072, 8.329, 8.246], [2.966, 2.902, 9.302], [2.04, 5.918, 9.964], [0.275, 3.165, 9.704], [5.155, 2.074, 5.085], [1.679, 1.679, 7.313]], "O": [[3.468, 4.752, 3.116], [1.331, 6.56, 3.945], [4.378, 5.397, 7.933], [4.652, 9.745, 0.719], [3.639, 6.602, 0.204], [5.399, 3.489, 6.004], [3.656, 7.703, 2.574], [10.024, 9.384, 8.693], [1.488, 1.884, 9.155], [1.897, 4.223, 9.727], [9.243, 4.936, 3.613], [2.686, 7.258, 6.714], [9.97, 5.637, 6.141], [3.084, 2.8, 7.533], [6.914, 9.923, 2.172], [8.789, 6.163, 1.034], [5.715, 0.498, 5.725], [8.134, 0.455, 4.648], [3.493, 2.376, 4.552], [6.658, 3.233, 8.524], [7.364, 9.618, 9.428], [0.844, 6.717, 8.963], [9.98, 3.489, 1.358], [5.466, 7.624, 8.097], [1.683, 9.488, 1.485], [2.206, 0.05, 7.031], [6.276, 7.454, 0.471], [1.3, 3.444, 3.722], [6.972, 2.585, 1.047], [9.335, 0.536, 1.305], [2.685, 4.746, 5.626], [8.249, 6.977, 8.206], [1.464, 6.247, 1.542], [6.594, 8.41, 4.326], [9.025, 2.417, 3.547], [9.312, 4.416, 8.814], [9.021, 2.007, 8.926], [2.722, 8.609, 9.189], [7.797, 6.306, 5.324], [6.127, 5.015, 0.267], [9.605, 8.251, 2.538], [6.141, 2.163, 3.607], [7.637, 8.788, 6.609], [8.264, 3.703, 6.12], [0.345, 1.888, 6.241], [5.129, 6.537, 5.363], [4.502, 2.914, 0.008], [6.582, 6.094, 3.035], [0.353, 7.988, 6.26], [0.623, 0.354, 3.658]], "Si": [[2.821, 3.785, 4.225], [8.802, 4.929, 5.279], [6.953, 9.64, 5.322], [10.003, 3.558, 2.923], [0.267, 9.673, 2.296], [6.391, 6.821, 4.439], [6.036, 3.359, 9.978]], "Ta": [[1.445, 8.645, 7.812], [7.457, 1.561, 2.569], [3.245, 8.601, 0.966]]}}, "run_times": ["a learned potential's quench at 7 K/ps in LAMMPS, 4 melts to a run, 4 runs (400 to 402 atoms): 3,631 to 4,289 s each on 4 vCPUs (AMD EPYC).", "a learned potential's quench of 6 small cells in LAMMPS (79 atoms): 223 s on 4 vCPUs (AMD EPYC).", "r²SCAN relaxation, 6 runs (79 atoms): 27 to 68 s each on 16 vCPUs (AMD EPYC).", "r²SCAN single point, 6 runs (79 atoms): 6 to 11 s each on 16 vCPUs (AMD EPYC, Intel Xeon).", "HSE06 single point, 6 runs (79 atoms): 13 to 36 s each on 16 vCPUs (AMD EPYC, Intel Xeon)."]}